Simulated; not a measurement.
{"material": "Im-3m Mo(110) on F-43m CdSe(110)", "family": "metals on semiconductors and insulators", "design": {"substrate": "CdSe F-43m", "film": "Mo", "fit": 1}, "method": "One abrupt interface between two stoichiometric slabs in vacuum, at 0 K, with the film strained to the substrate. Indices are on the axes of each space group's standard setting. Each crystal was relaxed beforehand in r²SCAN+rVV10 in VASP. The learned potential PET-MAD ranked its faces and endings, and with D3 chose the arrangement, and but for magnetic metals and some other magnets set the film's thinning and inner displacements and each slab's far face, which DFT holds as they are. r²SCAN+rVV10 in our DFT code (PAW, 480 eV, dipole correction) relaxed up to 6 Å on each side of the interface, and the same atoms of each slab alone, for up to three pairs of endings. The values are those of the pair with the highest work of separation less the cost of its two cuts, which is the potential's less what the bare slabs gain in DFT. Band edges are those of the unstrained bulk crystals in HSE06, plus any spin–orbit shift from r²SCAN in VASP, lined up by the atoms' potentials in each slab's middle, and followed to the interface along any field there.", "check_against_measurements": {"summary": "The barriers were compared with published measurements on 249 pairs, whatever face was measured and with a pair's two barriers related by its measured gap, and were 0.45 eV off for electrons and 0.53 for holes (root mean square), with the largest misses on wide gaps. Their differences between two substrates under one metal beat predicting none, though for electrons only narrowly without the gaps of over 5 eV, but those between two metals on one substrate didn't: they were 0.44 eV off against 0.38, though 70% of those measured at 0.2 eV or more had the right sign. The works were compared with those of 62 pairs, mostly from liquid drops on ceramics or glass and then raised by 28% (the median by which the solid metals' calculated surface energies exceed their liquids' measured surface tensions), and were 0.76 J/m² too high on average, most of all on nitrides, SiC and diamond, and their differences were worse than predicting none (1.04 against 0.54 J/m²). The dipole is unchecked. Where two metals' barriers were calculated to differ by 0.65 eV or more, the measured difference was typically a third of that, so a ranking of metals is the calculation's, and may not hold in real contacts. The 25 electron barriers that were calculated at 0.6 eV or less, with 1.5 eV or more for holes, were 0.5 eV too low on average. About a fifth of the library was added after this comparison: most of its magnets, ordered alloys and semimetals, every crystal of over 24 atoms, and those with Pr, Nd or a noble gas. Eleven electron barriers with those metals, seven of them Cr's, were then 0.77 eV off, or 0.43 without Cr on BN, which was 2.2 eV too low. Three more were stopped unfinished.", "properties": {"electron barrier": {"bar": "missed, with an error in a change of substrate of 0.63 eV, against a bar of 0.40 and 1.31 for predicting no change", "least_change_taken_as_resolved": "0.65 eV"}, "hole barrier": {"bar": "missed, with an error in a change of substrate of 0.80 eV, against a bar of 0.40 and 1.71 for predicting no change", "least_change_taken_as_resolved": "0.8 eV"}}, "failed": {"a barrier's change between two metals on one substrate": "an error of 0.44 eV, against a bar of 0.40 and 0.38 for predicting no change", "work of separation": "an error in a change of 1.04 J/m², against a bar of 0.45 and 0.54 for predicting no change"}}, "warnings": ["Nothing tests how far the two crystals would react in time, or whether this interface could be grown. Other faces, endings or oxygen contents can give very different values."], "caution": "Some of these results are doubtful; see the notes after them.", "substrate": {"formula": "CdSe", "space_group": "F-43m", "lattice_lengths_A": [6.111, 6.111, 6.111], "face": "(110)", "cells_in_the_ending": 1, "outer_planes_before_relaxing": "CdSe, CdSe at 2.2 Å", "on_the_relaxed_bare_face": "each element's outermost atom lies at a depth of 0.0 Å for Se and 0.7 Å for Cd", "hse06_gap_eV": 1.39, "r2scan_rvv10_gap_without_spin_orbit_coupling_eV": 1.01, "spin_orbit_coupling_included": true, "bare_ionisation_energy_eV": 6.18, "bare_electron_affinity_eV": 4.79}, "film": {"formula": "Mo", "space_group": "Im-3m", "lattice_lengths_A": [3.149, 3.149, 3.149], "face": "(110)", "cells_in_the_ending": 1, "outer_planes_before_relaxing": "Mo, Mo at 2.2 Å", "note": "The lattice lengths are the unstrained crystal's, and the bare levels the strained film's.", "bare_work_function_eV": 4.86}, "fit": "4 cells of Mo(110) on 1 of CdSe(110), with [1-10] along [1-10], in 26.4 Å² and 46 atoms; the film is strained by −3.0% and −3.0% in the plane and +2.1% along its normal", "values": {"electron_barrier_eV": -0.37, "hole_barrier_eV": 1.76, "work_of_separation_J_per_m2": 1.94, "shortest_distance_across_A": 2.62, "interface_dipole_eV": 0.44}, "standard_errors": {"electron_barrier_eV": 0.37, "hole_barrier_eV": 0.37, "interface_dipole_eV": 0.37}, "definitions": {"electron_barrier_eV": "The substrate's conduction edge less the Fermi level.", "hole_barrier_eV": "The Fermi level less the substrate's valence edge.", "work_of_separation_J_per_m2": "The energy to part the interface into two relaxed slabs, with the film still strained.", "shortest_distance_across_A": "The shortest distance between an atom of the substrate and one of the film.", "interface_dipole_eV": "How far joining raises the film's levels against the substrate's, from where a common vacuum level puts them.", "standard_errors": "Rough allowances for tied endings, a field in a slab, charge in r²SCAN's bands or a semimetal's gap on the k-mesh. They aren't statistical, and leave out the method's own error."}, "search": ["the learned potential PET-MAD, with D3's dispersion, relaxed 32 placings, and has a work of separation of 2.10 J/m² for this one", "CdSe ends, before relaxing and in one cell of its face, in CdSe, CdSe at 2.2 Å"], "other_endings": [], "bonding": "shortest distance across 2.62 Å (Mo–Se, the film's atom first); contacts within 1.17 times their covalent radii and 0.7 Å of both atoms' shortest: Mo–Se 11.4 per nm² at 2.62–2.63 Å, Mo–Cd 11.4 per nm² at 2.81–2.90 Å", "structure": {"cell_A": [[4.321, 0.0, 0.0], [0.0, 6.111, 0.0], [0.0, 0.0, 50.4]], "symbols": "Cd Se Cd Se Cd Se Cd Se Cd Se Cd Se Cd Se Cd Se Cd Se Cd Se Cd Se Mo Mo Mo Mo Mo Mo Mo Mo Mo Mo Mo Mo Mo Mo Mo Mo Mo Mo Mo Mo Mo Mo Mo Mo", "substrate_atoms": 22, "positions_from_the_learned_potential_A": [[0.0, 0.48, 8.17], [2.17, 1.69, 7.44], [2.17, 3.07, 9.66], [0.0, 4.6, 9.83], [0.01, 0.04, 11.99], [2.16, 1.57, 11.9], [2.16, 3.06, 14.09], [0.0, 4.58, 14.09], [0.0, 0.0, 16.25], [2.16, 1.53, 16.25], [2.16, 3.06, 18.41], [0.0, 4.58, 18.41], [0.0, 0.0, 20.57], [2.16, 1.53, 20.57], [2.16, 3.06, 22.73], [0.0, 4.58, 22.73], [0.03, 0.05, 24.81], [2.19, 1.55, 24.94], [2.17, 3.09, 27.04], [4.32, 4.61, 26.97], [0.51, 5.43, 29.36], [1.84, 2.26, 29.66], [3.39, 3.8, 42.96], [3.4, 2.28, 40.76], [3.4, 3.81, 38.49], [3.4, 2.28, 36.23], [3.39, 3.8, 33.94], [3.41, 2.27, 31.68], [1.23, 5.33, 42.96], [1.24, 3.8, 40.76], [1.23, 5.33, 38.49], [1.23, 3.8, 36.23], [1.22, 5.33, 34.0], [1.22, 3.8, 31.68], [3.39, 0.75, 42.96], [3.4, 5.33, 40.76], [3.4, 0.75, 38.49], [3.39, 5.33, 36.24], [3.4, 0.76, 33.94], [3.36, 5.32, 31.84], [1.23, 2.28, 42.96], [1.24, 0.75, 40.76], [1.23, 2.28, 38.49], [1.23, 0.75, 36.22], [1.25, 2.28, 33.92], [1.22, 0.71, 31.69]], "relaxed_positions_A": [[0.0, 0.48, 8.17], [2.17, 1.69, 7.44], [2.17, 3.07, 9.66], [0.0, 4.6, 9.83], [0.01, 0.04, 11.99], [2.16, 1.57, 11.9], [2.16, 3.06, 14.09], [0.0, 4.58, 14.09], [0.0, 0.0, 16.25], [2.16, 1.53, 16.25], [2.16, 3.06, 18.41], [0.0, 4.58, 18.41], [0.0, 0.0, 20.57], [2.16, 1.53, 20.57], [2.16, 3.06, 22.73], [0.0, 4.58, 22.73], [0.06, 0.05, 24.84], [2.22, 1.55, 24.92], [2.22, 3.06, 27.08], [4.37, 4.61, 26.98], [0.6, 5.4, 29.39], [1.74, 2.26, 29.64], [3.37, 3.8, 42.99], [3.37, 2.27, 40.79], [3.37, 3.8, 38.52], [3.37, 2.27, 36.24], [3.37, 3.79, 33.95], [3.39, 2.27, 31.67], [1.21, 5.33, 42.99], [1.21, 3.8, 40.79], [1.21, 5.33, 38.52], [1.21, 3.8, 36.24], [1.2, 5.33, 34.02], [1.21, 3.77, 31.71], [3.37, 0.74, 42.99], [3.37, 5.32, 40.79], [3.37, 0.74, 38.52], [3.37, 5.33, 36.27], [3.37, 0.74, 33.96], [3.36, 5.32, 31.81], [1.21, 2.27, 42.99], [1.21, 0.74, 40.79], [1.21, 2.27, 38.52], [1.21, 0.74, 36.24], [1.22, 2.27, 33.96], [1.21, 0.75, 31.72]], "largest_force_eV_per_A": 0.072}, "notes_on_the_results": {"known_limit": "Against measurements of liquid metals on crystals with a gap, this method's works of separation did worse than predicting no change. They are those of ideal, clean faces, and can be many times the measured ones, above all on diamond, SiC and nitrides. Our DFT code often warns that a k-mesh, which is shifted off Γ, lacks the crystal's symmetry. For 107 bulk crystals with that warning, the HSE06 gaps were within 0.1 eV of VASP's. Its effect on the slabs is untested. ", "warnings": ["The Fermi level has reached r²SCAN's own conduction band, whose carriers hold it back, so the barriers are less sure. The edges are read just behind the relaxed atoms.", "A negative barrier's size isn't reliable, since the edges were corrected after the charge had settled, and the k-mesh misses the band's extremum. It means that there is little or no barrier, and that the other is about the gap."]}, "run_times": ["structure search with the learned potential PET-MAD and D3 (46 atoms): 72 s on 16 vCPUs (AMD EPYC).", "r²SCAN+rVV10 potentials and edges of a bulk crystal in our DFT code (2 atoms): 6 s on 16 vCPUs (Intel Xeon).", "HSE06 band edges of a bulk crystal in our DFT code (2 atoms): 11 s on 16 vCPUs (Intel Xeon).", "r²SCAN+rVV10 relaxation of a slab in our DFT code, 3 runs (22 to 46 atoms): 23 to 190 s each on 16 vCPUs (AMD EPYC).", "r²SCAN+rVV10 single point of a slab in our DFT code, 3 runs (22 to 46 atoms): 18 to 185 s each on 16 vCPUs (AMD EPYC, Intel Xeon)."]}